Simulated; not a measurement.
{"material": "amorphous Sr₃₉Si₃₂Al₂₉ oxide", "family": "silicate, aluminate and oxynitride glasses", "design": {"Al": 29, "Mg": 0, "Sr": 39, "La": 0, "Y": 0, "Sc": 0, "Ta": 0, "Ti": 0, "nitrogen": 0}, "nominal_atomic_percent": {"Sr": 15.82, "Si": 12.98, "Al": 11.77, "O": 59.43}, "method": "One small cell of this glass, which a learned potential quenched from the melt. r²SCAN in the DFT code relaxed the atoms without spin, in a cell whose volume the potential had set, and HSE06 was run on the result. A gap lies between a cell's highest filled and lowest empty levels at Γ, so tail and defect states count. The formation energy is from the elements' crystals and O₂ and N₂ molecules, with no correction. The quench is many orders of magnitude faster than any real melt's, and the glass has no hydrogen or pores, so a deposited film may be denser or lighter. This composition may crystallise or unmix when it is really melted.", "check_against_measurements": "None of these values has been checked against measurements.", "atoms_in_the_cell": {"Al": 10, "O": 48, "Si": 10, "Sr": 13}, "shows_crystalline_order": false, "formation_energy_ev_per_atom": -3.17, "r2scan_gap_ev": 4.161, "hse06_gap_ev": 5.218, "relaxation": {"converged": true, "steps": 5, "energy_change_ev": -0.087, "largest_force_left_ev_per_angstrom": 0.041}, "structure_from_the_learned_potential": {"cubic_cell_side_angstrom": 10.593, "positions_angstrom": {"Al": [[8.439, 6.742, 3.077], [9.219, 3.725, 4.072], [4.832, 6.568, 0.046], [0.469, 4.736, 6.26], [1.892, 0.462, 0.584], [10.236, 6.563, 8.46], [1.731, 7.874, 10.465], [5.377, 5.595, 2.961], [5.286, 3.81, 8.862], [8.164, 7.565, 0.019]], "O": [[5.87, 8.387, 4.863], [1.134, 9.316, 3.481], [3.537, 7.757, 10.212], [4.351, 6.115, 4.308], [5.745, 3.908, 3.303], [0.35, 5.007, 8.017], [0.039, 3.317, 3.132], [0.141, 1.687, 7.263], [8.93, 6.318, 9.614], [2.858, 1.503, 7.07], [0.999, 7.634, 8.845], [9.542, 4.093, 5.738], [4.609, 8.585, 2.544], [7.073, 0.628, 10.165], [6.176, 3.861, 7.39], [8.284, 0.309, 7.788], [8.576, 9.169, 9.863], [1.322, 6.518, 0.868], [6.115, 3.113, 10.229], [1.78, 1.165, 9.532], [9.124, 7.592, 4.436], [5.55, 1.48, 4.208], [9.332, 7.192, 7.068], [0.691, 6.337, 5.448], [7.943, 2.508, 4.143], [3.491, 0.61, 1.232], [3.718, 2.95, 9.045], [0.844, 1.2, 1.802], [4.805, 6.876, 6.778], [8.68, 5.05, 3.065], [0.223, 9.0, 5.963], [6.326, 9.164, 8.44], [8.713, 2.753, 10.479], [6.639, 6.856, 3.011], [6.778, 1.978, 1.794], [3.295, 8.439, 5.266], [4.758, 5.412, 9.327], [4.158, 0.232, 8.937], [7.146, 9.515, 2.8], [2.699, 2.599, 3.301], [8.946, 7.446, 1.569], [1.411, 0.732, 5.173], [1.698, 3.48, 5.951], [4.496, 5.608, 1.485], [6.419, 7.323, 10.589], [9.557, 0.031, 4.287], [1.675, 3.576, 1.066], [1.166, 9.479, 0.298]], "Si": [[1.338, 2.668, 2.407], [10.14, 7.497, 5.683], [7.506, 10.108, 8.959], [1.415, 1.905, 6.345], [4.543, 7.44, 5.313], [6.542, 2.451, 3.369], [7.278, 2.152, 0.214], [3.158, 1.441, 8.702], [0.404, 10.091, 4.688], [6.056, 8.44, 3.203]], "Sr": [[4.269, 3.518, 5.464], [9.635, 9.866, 1.952], [3.402, 0.075, 3.649], [3.716, 8.748, 7.852], [6.803, 6.535, 7.94], [5.159, 9.756, 0.365], [9.968, 4.758, 0.974], [4.167, 2.994, 1.298], [7.446, 10.578, 5.26], [8.68, 2.884, 7.764], [0.021, 10.092, 8.432], [2.252, 4.914, 9.674], [2.179, 7.15, 3.186]]}}, "structure_relaxed_by_dft": {"cubic_cell_side_angstrom": 10.593, "positions_angstrom": {"Al": [[8.457, 6.763, 3.081], [9.239, 3.741, 4.087], [4.841, 6.556, 0.061], [0.453, 4.744, 6.281], [1.896, 0.48, 0.601], [10.261, 6.601, 8.478], [1.728, 7.884, 10.473], [5.398, 5.601, 2.966], [5.269, 3.786, 8.845], [8.177, 7.555, 0.037]], "O": [[5.879, 8.39, 4.843], [1.15, 9.319, 3.458], [3.54, 7.749, 10.229], [4.382, 6.12, 4.329], [5.77, 3.914, 3.307], [0.377, 5.043, 8.035], [0.09, 3.349, 3.178], [0.092, 1.678, 7.235], [8.96, 6.32, 9.627], [2.801, 1.472, 7.079], [1.014, 7.695, 8.839], [9.515, 4.109, 5.768], [4.601, 8.571, 2.526], [7.034, 0.61, 10.147], [6.127, 3.805, 7.356], [8.248, 0.283, 7.781], [8.562, 9.154, 9.852], [1.304, 6.509, 0.84], [6.106, 3.089, 10.207], [1.758, 1.185, 9.55], [9.125, 7.599, 4.458], [5.565, 1.482, 4.189], [9.345, 7.217, 7.088], [0.685, 6.335, 5.461], [7.966, 2.513, 4.123], [3.504, 0.631, 1.226], [3.697, 2.937, 9.035], [0.869, 1.21, 1.846], [4.839, 6.918, 6.797], [8.709, 5.068, 3.07], [0.245, 9.007, 5.954], [6.293, 9.131, 8.456], [8.707, 2.707, 10.474], [6.653, 6.867, 2.976], [6.775, 1.974, 1.79], [3.305, 8.438, 5.265], [4.755, 5.385, 9.35], [4.122, 0.219, 8.927], [7.145, 9.522, 2.797], [2.734, 2.603, 3.31], [8.975, 7.47, 1.58], [1.398, 0.745, 5.148], [1.676, 3.476, 5.962], [4.474, 5.628, 1.513], [6.437, 7.294, 0.001], [9.58, 0.033, 4.269], [1.698, 3.577, 1.086], [1.181, 9.493, 0.313]], "Si": [[1.361, 2.681, 2.429], [10.149, 7.505, 5.696], [7.479, 10.08, 8.957], [1.376, 1.9, 6.341], [4.558, 7.45, 5.327], [6.56, 2.455, 3.36], [7.261, 2.13, 0.201], [3.132, 1.43, 8.707], [0.419, 10.082, 4.672], [6.056, 8.442, 3.185]], "Sr": [[4.264, 3.469, 5.429], [9.638, 9.92, 1.945], [3.4, 0.084, 3.628], [3.65, 8.733, 7.841], [6.821, 6.571, 7.95], [5.116, 9.739, 0.339], [9.968, 4.747, 0.978], [4.171, 2.998, 1.309], [7.471, 10.524, 5.21], [8.614, 2.842, 7.75], [10.584, 10.125, 8.453], [2.243, 4.892, 9.698], [2.244, 7.157, 3.127]]}}, "run_times": ["a learned potential's quench at 7 K/ps in LAMMPS, 4 melts to a run, 4 runs (397 to 404 atoms): 2,195 to 2,244 s each on 4 vCPUs (AMD EPYC).", "a learned potential's quench of 6 small cells in LAMMPS (81 atoms): 130 s on 4 vCPUs (AMD EPYC).", "r²SCAN relaxation, 6 runs (79 to 84 atoms): 24 to 47 s each on 16 vCPUs (AMD EPYC, Intel Xeon).", "r²SCAN single point, 6 runs (79 to 84 atoms): 6 to 15 s each on 16 vCPUs (AMD EPYC, Intel Xeon).", "HSE06 single point, 6 runs (79 to 84 atoms): 13 to 34 s each on 16 vCPUs (AMD EPYC, Intel Xeon)."]}